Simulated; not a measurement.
{"property": "wetting of a surface by a metal: the energies of its first pseudomorphic layers", "metal": "Zn", "substrate": "Os(0001)", "series": ["Whole layers on Os(0001), by the metal", "Whole layers of Zn, by the substrate"], "slab": "The slab was cut from the bulk crystal, and its lowest 2 atoms are held. Its cell has 8 atoms.", "method": "Plane-wave PAW DFT, with a dipole correction, a 17×17 k-mesh and 0.15 eV of Gaussian smearing, from which the energies are extrapolated to none. r²SCAN+rVV10 (cutoff 570 eV) chose the structures. PBEsol (420 eV), rev-vdW-DF2 (420 eV) and RPBE (420 eV) relaxed those again wherever they give a value, with no wider search. Each of these has its own lattice constant, with r²SCAN+rVV10's c/a. In the DFT code each final energy had a search for lower electronic states with collinear spins, which doesn't try every magnetic order. There is no spin–orbit, zero-point or thermal term, and no vibrations were calculated. The free atom is in each method's lowest state, which needn't be the real atom's.", "search": "Each layer has one atom in the face's smallest cell. It was relaxed from each deep hollow of the best stack so far. Each method then relaxed the best again from a shifted start with no symmetry, while the other places may be saddles. The buried layer began as the first, with its atom and the substrate's top one swapped. The face's smallest cell allows nothing with a longer period, such as a slightly denser or looser layer, a dislocation, a ripple, or an alloy or antiferromagnetic order within a layer, any of which could lie lower. The clean face is unreconstructed too, which favours wetting where the real one reconstructs.", "definitions": "A layer's energy is the best stack's with it less the best without it, for each atom, over the unstrained bulk metal. If the first is negative, a whole layer is lower than large islands on this bare surface, so the metal wets it in equilibrium. If it's positive, this pseudomorphic layer alone doesn't wet.", "known_errors": "This method missed our own mark against measurements. In r²SCAN+rVV10 the first layer's sign gave the observed growth in 29 of 35 pairs, and wrongly said 'wets' in 1 and 'does not wet' in 5, while guessing that metals alone are wetted gets 29. Most of the latter misses are cobalt's. Real growth needn't be in equilibrium, and no nitride or carbide was among those pairs. On twelve of their own faces, metals' layers, which should be zero, were within 0.04 eV of it (about 1% of their cohesive energies). The smallest cell can hold a layer that isn't stable. Growing a stack layer by layer can miss a lower one. ", "layers'_energies_over_the_bulk_metal_eV": {"layer 1": {"r²SCAN+rVV10": -0.85, "PBEsol": -0.81, "rev-vdW-DF2": -0.8, "RPBE": -0.73}, "layer 2": {"r²SCAN+rVV10": -0.15, "PBEsol": -0.13, "rev-vdW-DF2": -0.13, "RPBE": -0.13}, "layer 3": {"r²SCAN+rVV10": -0.06, "PBEsol": -0.05, "rev-vdW-DF2": -0.04, "RPBE": -0.04}}, "agreement_on_the_sign": {"layer 1": "all 4 methods agree", "layer 2": "all 4 methods agree", "layer 3": "too close to tell, as a value is within 0.04 eV of zero"}, "first_layer's_change_of_the_surface_energy_J_per_m2": {"r²SCAN+rVV10": -2.11, "PBEsol": -2.02, "rev-vdW-DF2": -1.96, "RPBE": -1.78}, "first_layer's_binding_against_free_atoms_eV": {"r²SCAN+rVV10": 2.54, "PBEsol": 2.39, "rev-vdW-DF2": 1.9, "RPBE": 1.47}, "first_layer_buried_under_the_substrate's_top_layer_over_lying_on_it_eV": {"r²SCAN+rVV10": 1.29, "PBEsol": 1.29, "rev-vdW-DF2": 1.26, "RPBE": 1.2}, "free_atom's_unpaired_electrons": {"r²SCAN+rVV10": 0.0, "PBEsol": 0.0, "rev-vdW-DF2": 0.0, "RPBE": 0.0}, "bulk_metal_cohesive_energy_eV": {"r²SCAN+rVV10": 1.69, "PBEsol": 1.58, "rev-vdW-DF2": 1.1, "RPBE": 0.74}, "in_r²SCAN+rVV10": {"surface_cell_ang": [[2.731, 0.0], [1.365, 2.365]], "bulk_metal": "hcp, with a = 2.595 Å and c = 4.881 Å", "principal_strains_of_the_layers_percent": {"against its own hcp (0001)": [5.2, 5.2], "against fcc (111) at the same volume per atom": [0.4, 0.4]}, "clean_slab": {"work_function_eV": 5.43}, "with 1 layer": {"neighbours_beneath_from_the_first_layer_up": ["3 Os at 2.70 Å, and straight above Os at a depth of 4.29 Å"], "top_layer's_other_places_over_this_one_eV": {"3 Os at 2.70 Å": 0.02}, "bader_charges_from_the_first_layer_up_e": [0.14], "Hirshfeld_moments_from_the_first_layer_up_muB": [0.0], "work_function_eV": 4.73, "atoms_ang": ["Os 0.000 0.000 2.000", "Os 2.731 1.577 4.155", "Os 0.000 0.000 6.300", "Os 2.731 1.577 8.466", "Os 0.000 0.000 10.613", "Os 2.731 1.577 12.779", "Os 0.000 0.000 14.926", "Os 2.731 1.577 17.028", "Zn 4.096 2.365 19.216"]}, "with 2 layers": {"neighbours_beneath_from_the_first_layer_up": ["3 Os at 2.69 Å, and straight above Os at a depth of 4.28 Å", "3 Zn at 2.74 Å, and straight above Os at a depth of 4.41 Å"], "top_layer's_other_places_over_this_one_eV": {"3 Zn at 2.78 Å": 0.07}, "bader_charges_from_the_first_layer_up_e": [0.14, 0.0], "Hirshfeld_moments_from_the_first_layer_up_muB": [0.0, 0.0], "work_function_eV": 4.61, "atoms_ang": ["Os 0.000 0.000 2.000", "Os 2.731 1.577 4.155", "Os -0.001 0.001 6.300", "Os 2.728 1.578 8.465", "Os -0.004 0.002 10.611", "Os 2.726 1.579 12.780", "Os -0.005 0.003 14.924", "Os 2.725 1.580 17.026", "Zn 4.090 2.368 19.202", "Zn 6.821 3.945 21.439"]}, "with 3 layers": {"neighbours_beneath_from_the_first_layer_up": ["2 Os at 2.68 Å and 1 Os at 2.69 Å, and straight above Os at a depth of 4.27 Å", "3 Zn at 2.68 Å, and straight above Os at a depth of 4.34 Å", "3 Zn at 2.75 Å, and straight above Zn at a depth of 4.42 Å"], "top_layer's_other_places_over_this_one_eV": {"3 Zn at 2.77 Å": 0.04}, "bader_charges_from_the_first_layer_up_e": [0.15, -0.03, 0.02], "Hirshfeld_moments_from_the_first_layer_up_muB": [0.0, 0.0, 0.0], "work_function_eV": 4.54, "atoms_ang": ["Os 0.000 0.000 2.000", "Os 2.731 1.577 4.155", "Os -0.002 0.000 6.300", "Os 2.726 1.577 8.465", "Os -0.006 0.001 10.611", "Os 2.723 1.578 12.781", "Os -0.009 0.002 14.924", "Os 2.721 1.578 17.025", "Zn 4.084 2.367 19.198", "Zn 6.813 3.946 21.361", "Zn 8.177 4.735 23.615"]}, "with the buried layer": {"top_atoms_ang": ["Os 2.729 1.578 12.766", "Os -0.002 0.001 14.871", "Zn 2.728 1.578 17.079", "Os 4.093 2.366 19.191"]}}, "run_times": ["r²SCAN+rVV10 relaxation of a bulk metal in the DFT code, 2 runs (2 atoms): 16 to 18 s each on 8 vCPUs (AMD EPYC).", "r²SCAN+rVV10 relaxation of a clean slab (8 atoms): 87 s on 16 vCPUs (AMD EPYC).", "r²SCAN+rVV10 relaxation of whole layers, with the search for lower states, in the DFT code, 8 runs (9 to 11 atoms): 197 to 603 s each on 8 vCPUs (AMD EPYC, Intel Xeon).", "r²SCAN+rVV10 relaxation of whole layers from a shifted start, with no symmetry, in the DFT code, 4 runs (9 to 11 atoms): 88 to 195 s each on 8 vCPUs (AMD EPYC).", "PBEsol relaxation of a bulk metal in the DFT code, 2 runs (2 atoms): 8 to 9 s each on 8 vCPUs (AMD EPYC).", "PBEsol relaxation of a clean slab (8 atoms): 6 s on 16 vCPUs (AMD EPYC).", "PBEsol relaxation of whole layers, with the search for lower states, in the DFT code, 4 runs (9 to 11 atoms): 79 to 165 s each on 8 vCPUs (AMD EPYC).", "PBEsol relaxation of whole layers from a shifted start, with no symmetry, in the DFT code, 4 runs (9 to 11 atoms): 41 to 76 s each on 8 vCPUs (AMD EPYC).", "rev-vdW-DF2 relaxation of a bulk metal in the DFT code, 2 runs (2 atoms): 12 to 17 s each on 8 vCPUs (AMD EPYC).", "rev-vdW-DF2 relaxation of a clean slab (8 atoms): 6 s on 16 vCPUs (AMD EPYC).", "rev-vdW-DF2 relaxation of whole layers, with the search for lower states, in the DFT code, 4 runs (9 to 11 atoms): 144 to 215 s each on 8 vCPUs (AMD EPYC).", "rev-vdW-DF2 relaxation of whole layers from a shifted start, with no symmetry, in the DFT code, 4 runs (9 to 11 atoms): 46 to 74 s each on 8 vCPUs (AMD EPYC).", "RPBE relaxation of a bulk metal in the DFT code, 2 runs (2 atoms): 8 to 9 s each on 8 vCPUs (AMD EPYC).", "RPBE relaxation of a clean slab (8 atoms): 6 s on 16 vCPUs (AMD EPYC).", "RPBE relaxation of whole layers, with the search for lower states, in the DFT code, 4 runs (9 to 11 atoms): 80 to 210 s each on 8 vCPUs (AMD EPYC).", "RPBE relaxation of whole layers from a shifted start, with no symmetry, in the DFT code, 4 runs (9 to 11 atoms): 53 to 83 s each on 8 vCPUs (AMD EPYC).", "r²SCAN+rVV10 single point of a clean slab, with the search for lower states, in the DFT code (8 atoms): 70 s on 16 vCPUs (AMD EPYC).", "r²SCAN+rVV10 states of a free atom in the DFT code (1 atoms): 24 s on 8 vCPUs (AMD EPYC).", "PBEsol single point of a clean slab, with the search for lower states, in the DFT code (8 atoms): 37 s on 16 vCPUs (AMD EPYC).", "PBEsol states of a free atom in the DFT code (1 atoms): 11 s on 8 vCPUs (AMD EPYC).", "rev-vdW-DF2 single point of a clean slab, with the search for lower states, in the DFT code (8 atoms): 38 s on 16 vCPUs (AMD EPYC).", "rev-vdW-DF2 states of a free atom in the DFT code (1 atoms): 14 s on 8 vCPUs (AMD EPYC).", "RPBE single point of a clean slab, with the search for lower states, in the DFT code (8 atoms): 37 s on 16 vCPUs (AMD EPYC).", "RPBE states of a free atom in the DFT code (1 atoms): 7 s on 8 vCPUs (AMD EPYC)."]}